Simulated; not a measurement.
{"formula": "Hf2MoO4(PO4)2", "space_group": "Pbcn", "property": "orbital make-up of the electronic states", "method": {"name": "r²SCAN, with Löwdin's projections of the states", "program": "our DFT code", "known_error": "In our tests on 61 crystals, our DFT code and VASP agreed within 0.05 eV on a centre and 1 point on a share nine times in ten, but another choice of orbitals often changes a share by 10 to 60% of itself, and typically moves a centre by 0.1 eV, or by 0.3 for an early metal's d and 0.7 for a metal's p."}, "notes": ["Our DFT code projects the states on free atoms' orbitals, made orthogonal by Löwdin's method, and our own script averages over energy, so counts and shares are approximate.", "A shell's centre is the mean energy of the middle 80% of its filled states, over all its element's atoms, and its marks are the means around their 10% and 90% points. Its count includes its share of the bonds, so a formally empty shell has one too.", "What a shell has below the lowest energy that is counted, as in the 2s bands of N, O and F, is left out, so its count can be short.", "Energies are from the valence-band top, and states are counted down to −12 eV. A shell may have gaps between its marks, so its centre is a mean and needn't be a level. Weight in a distant band can pull a mark far out, and the centre too.", "The shares of the highest filled and the lowest empty state are means over any states that are degenerate with them. Those within 0.3 eV can differ, since a flatter band nearby can outweigh that state.", "The rest of the states lies in shells that aren't named, such as most elements' outer s, or in no orbital, as between the atoms. Most metals' empty p shells aren't projected on, so their neighbours' counts and shares take in part of that weight.", "These states are calculated without spin–orbit coupling, which would split Hf 5d.", "The remaining notes are on the crystal's structure and ground state.", "In a wide-gap oxide of Ti, V, Nb, Ta, Mo or W, the gap in r²SCAN is typically 0 to 15% below the measured edge of absorption, by our tests."], "values": {"filled_shells": {"Hf 5d": {"electrons_per_atom": 1.7, "centre_eV": -3.66, "lower_mark_eV": -6.7, "upper_mark_eV": -1.2}, "Mo 4d": {"electrons_per_atom": 3.4, "centre_eV": -4.18, "lower_mark_eV": -5.1, "upper_mark_eV": -3.0}, "P 3p": {"electrons_per_atom": 1.0, "centre_eV": -4.93, "lower_mark_eV": -5.9, "upper_mark_eV": -2.2}, "O 2p": {"electrons_per_atom": 4.9, "centre_eV": -2.52, "lower_mark_eV": -5.7, "upper_mark_eV": -0.4}}, "shares_within_0.3_eV_of_the_valence_band_top_percent": {"O 2p": 98, "Hf 5d": 1, "the rest": 1}, "shares_within_0.3_eV_of_the_conduction_band_bottom_percent": {"Mo 4d": 52, "O 2p": 30, "Hf 5d": 15, "the rest": 4}, "shares_of_the_highest_filled_state_percent": {"O 2p": 98, "Hf 5d": 1, "the rest": 1}, "shares_of_the_lowest_empty_state_percent": {"Mo 4d": 52, "O 2p": 28, "Hf 5d": 17, "the rest": 4}}, "structure": {"cell": {"a": 12.316, "b": 9.174, "c": 9.339}, "sites": [["Hf", "8d", 0.13, 0.2263, 0.0479], ["Mo", "4c", 0, 0.5382, 0.25], ["P", "8d", 0.1439, 0.1163, 0.3945], ["O", "8d", 0.028, 0.1701, 0.4167], ["O", "8d", 0.0698, 0.3502, 0.8728], ["O", "8d", 0.0939, 0.4261, 0.1603], ["O", "8d", 0.1517, 0.0467, 0.9279], ["O", "8d", 0.1772, 0.1412, 0.2379], ["O", "8d", 0.2201, 0.1996, 0.4945]], "relaxed_in": "r²SCAN", "starting_structure": "a guess, made by putting other elements into another crystal's structure, and relaxing or resizing it with learned potentials"}, "ground_state": {"method": "r²SCAN", "program": "our DFT code", "energy_above_hull_meV_per_atom": 0, "magnetic_order": "none"}, "run_times": {"this_property": ["Our DFT code, r²SCAN single point with density of states (68 atoms, 3×3×3 k-mesh, 180-point k-mesh for the density of states): 5.6 min on 16 vCPUs (Intel Xeon)."]}}